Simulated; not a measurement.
{"series": "Diffusion of Mo in place of Ru, with one Ru vacancy, along grain boundaries of RuAl (CsCl type)", "what_changes": "the boundary", "about": "These values are gathered from the members' own records, and the series may have further members that aren't given here. A pair of members is compared in the methods that have both. The methods disagree on it if two put it in opposite orders, each by more than any stated margin, and it's otherwise too close to tell if one is within that margin. Signs are counted likewise. A percentage is null where the mean size is within the margin. Agreement between methods doesn't show that they're right.", "quantities": [{"quantity": "migration barrier in the easiest direction, in eV", "methods_and_checks": ["r²SCAN forms and saddles in the DFT code, from a learned potential's search, with the other methods as single points on those structures, scaled to their own lattices. They're at 0 K, with one defect in a small periodic cell. Each migration barrier counts from the lowest state in its own cell, so a boundary that binds the mover can have a higher one than the crystal and still carry more. A migration barrier leaves out the cost of forming the defect. Antisites weren't sought beside a guest, while one of the host's own defects stands for any small group that was found with that atom less or more. Too few measurements could be compared to pass or fail our migration barriers in conducting compounds. The mean error of r²SCAN was 1.56 eV for 3 loosely measured activation energies of guests in films of TiN (205% of their size, with all of ours too high). Such measurements disagree widely, and a film may have open gaps between its grains."], "members": [{"member": "Σ3 (112)[1-10] symmetric tilt boundary", "note": "At the boundary its lowest form is Al on Ru, Mo on Al and an empty site of Ru, which in r²SCAN is 0.77 eV under the lowest listed one with no antisite. For Mo in place of Ru, with one Ru vacancy, at the boundary: its lowest form has an atom on another element's site, and might come apart. Such forms weren't sought systematically, so other cells may have one that was missed. In r²SCAN, at the relaxations' settings, it lies 0.53 eV under the lowest relaxed form with none, from which its barriers would be that much lower. The relaxed hops of its routes don't pass that form, so its barriers assume equilibrium between the forms, and leaving it may take more. For Mo in place of Ru, with one Ru vacancy, at the boundary: its route along [1-10] passes a form with an atom on another element's site, and such routes weren't sought systematically.", "r²SCAN": 2.82, "PBEsol": 2.76, "RPBE": 2.47}, {"member": "Σ5 (310)[001] symmetric tilt boundary", "note": "For Mo in place of Ru, with one Ru vacancy, at the boundary: in this narrow cell it can travel through its periodic image, by a closed row of displaced atoms or by leaving a part of itself behind, which is no lone defect's route. Such forms, and the hops whose proposed paths do so, were set aside. ", "r²SCAN": 2.61, "PBEsol": 2.7, "RPBE": 2.47}, {"member": "Σ3 (111)[1-10] symmetric tilt boundary", "note": "For Mo in place of Ru, with one Ru vacancy, at the boundary: its route along [1-10] passes a form with an atom on another element's site, and such routes weren't sought systematically.", "r²SCAN": 2.31, "PBEsol": 2.6, "RPBE": 2.31}], "agreement": {"margin": 0.05, "all methods": {"on_each_member's_sign": {"agree": 3, "disagree": 0}, "on_each_pair's_order": {"agree": 2, "disagree": 0, "too_close_to_tell": 1}}, "PBEsol against r²SCAN": {"on_each_member's_sign": {"agree": 3, "disagree": 0}, "on_each_pair's_order": {"agree": 3, "disagree": 0}, "mean_difference": 0.107, "mean_absolute_difference_as_percent_of_the_mean_size": 5.7, "mean_absolute_difference_in_changes_between_members_as_percent_of_their_mean_size": 68.6}, "RPBE against r²SCAN": {"on_each_member's_sign": {"agree": 3, "disagree": 0}, "on_each_pair's_order": {"agree": 2, "disagree": 0, "too_close_to_tell": 1}, "mean_difference": -0.163, "mean_absolute_difference_as_percent_of_the_mean_size": 6.3, "mean_absolute_difference_in_changes_between_members_as_percent_of_their_mean_size": 68.6}}}, {"quantity": "segregation energy of the lowest state, in eV (negative where it's bound)"}, {"quantity": "migration barrier in the easiest direction less the perfect crystal's, in eV", "methods_and_checks": ["r²SCAN forms and saddles in the DFT code, from a learned potential's search, with the other methods as single points on those structures, scaled to their own lattices. They're at 0 K, with one defect in a small periodic cell. Each migration barrier counts from the lowest state in its own cell, so a boundary that binds the mover can have a higher one than the crystal and still carry more. A migration barrier leaves out the cost of forming the defect. Antisites weren't sought beside a guest, while one of the host's own defects stands for any small group that was found with that atom less or more. Too few measurements could be compared to pass or fail our migration barriers in conducting compounds. The mean error of r²SCAN was 1.56 eV for 3 loosely measured activation energies of guests in films of TiN (205% of their size, with all of ours too high). Such measurements disagree widely, and a film may have open gaps between its grains."]}, {"quantity": "activation energy of that mover's dilute flux in the easiest direction less the perfect crystal's, in eV (with the segregation energy counted)"}]}